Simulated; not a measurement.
{"material": "I4/mmm K₂MgH₄(001) on Pmc2₁ InGaN₂(100) [wurtzite (11-20)]", "family": "junctions of semiconductors and insulators", "design": {"substrate": "InGaN2", "film": "K2MgH4", "fit": 1}, "method": "One abrupt interface between two stoichiometric slabs in vacuum, at 0 K, with the film strained to the substrate. Indices are on the axes of each space group's standard setting. Each crystal was relaxed beforehand in r²SCAN+rVV10 in VASP. The learned potential PET-MAD ranked its faces and endings, and with D3 chose the arrangement, and but for magnetic metals and some other magnets set the film's thinning and inner displacements and each slab's far face, which DFT holds as they are. r²SCAN+rVV10 in our DFT code (PAW, 480 eV, dipole correction) relaxed up to 6 Å on each side of the interface, and the same atoms of each slab alone, for up to three pairs of endings. The values are those of the pair with the highest work of separation less the cost of its two cuts, which is the potential's less what the bare slabs gain in DFT. Band edges are those of the unstrained bulk crystals in HSE06, plus any spin–orbit shift from r²SCAN in VASP, lined up by the atoms' potentials in each slab's middle, and followed to the interface along any field there.", "check_against_measurements": {"summary": "The valence offsets were compared with published measurements on 103 pairs, whatever face was measured, and the conduction offsets on 40, many of them derived from measured gaps. They were 0.91 and 0.93 eV off (root mean square). Half of the valence offsets were within 0.38 eV, but 19 missed by over 1 eV, and the worst by 3.9 eV. Sorted afterwards, those with a face that is said to be made neutral by a partly filled plane, or with a warning of a field, did no better than predicting no change, and those with a gap of over 6 eV were about 1.2 eV off. The work and the dipole are unchecked. About a fifth of the library was added after this comparison: most of its magnets, ordered alloys and semimetals, every crystal of over 24 atoms, and those with Pr, Nd or a noble gas.", "properties": {"valence offset": {"bar": "missed, with a mean error in a change of 0.92 eV, against a bar of 0.35 and 1.76 for predicting no change", "least_change_taken_as_resolved": "0.95 eV"}, "conduction offset": {"bar": "missed, with a mean error in a change of 0.70 eV, against a bar of 0.35 and 1.42 for predicting no change", "least_change_taken_as_resolved": "0.95 eV"}}}, "known_limit": "Our DFT code often warns that a k-mesh, which is shifted off Γ, lacks the crystal's symmetry. For 107 bulk crystals with that warning, the HSE06 gaps were within 0.1 eV of VASP's. Its effect on the slabs is untested.", "warnings": ["Under this face, InGaN₂'s ordered cell has planes with unlike shares of In and Ga, where a random alloy's are alike. So its bare levels and the values belong to this ordering and ending, and needn't be the alloy's.", "InGaN₂ is a small ordered cell, which stands for a crystal whose mixed atoms are usually disordered. Its gap and band edges may differ from a random one's by a few tenths of an eV.", "Nothing tests how far the two crystals would react in time, or whether this interface could be grown. Other faces, endings or oxygen contents can give very different values."], "substrate": {"formula": "InGaN2", "space_group": "Pmc2_1", "lattice_lengths_A": [3.341, 5.848, 5.45], "face": "(100)", "cells_in_the_ending": 1, "outer_planes_before_relaxing": "In₂N₂, Ga₂N₂ at 1.7 Å", "on_the_relaxed_bare_face": "each element's outermost atom lies at a depth of 0.0 Å for N, 0.1 Å for In and 1.6 Å for Ga", "hse06_gap_eV": 1.59, "r2scan_rvv10_gap_without_spin_orbit_coupling_eV": 0.82, "spin_orbit_coupling_included": true, "bare_ionisation_energy_eV": 5.53, "bare_electron_affinity_eV": 3.94}, "film": {"formula": "K2MgH4", "space_group": "I4/mmm", "lattice_lengths_A": [3.986, 3.986, 13.451], "face": "(001)", "cells_in_the_ending": 1, "outer_planes_before_relaxing": "KH, MgH₂ at 2.0 Å", "on_the_relaxed_bare_face": "each element's outermost atom lies at a depth of 0.0 Å for H, 0.0 Å for K and 2.0 Å for Mg", "note": "The lattice lengths are the unstrained crystal's, and the bare levels the strained film's.", "hse06_gap_eV": 4.6, "r2scan_rvv10_gap_without_spin_orbit_coupling_eV": 4.06, "spin_orbit_coupling_included": false, "bare_ionisation_energy_eV": 4.17, "bare_electron_affinity_eV": -0.43}, "fit": "2 cells of K₂MgH₄(001) on 1 of InGaN₂(100), with [110] along [001], in 31.9 Å² and 98 atoms; the film is strained by +3.8% and −3.3% in the plane and +0.1% along its normal", "values": {"valence_offset_eV": -2.33, "conduction_offset_eV": 0.68, "work_of_separation_J_per_m2": 1.16, "shortest_distance_across_A": 2.17, "interface_dipole_eV": -3.68, "alignment": "straddling (type I), with the lower conduction edge in InGaN₂ and the higher valence edge in InGaN₂"}, "standard_errors": {}, "definitions": {"valence_offset_eV": "The film's valence edge less the substrate's.", "conduction_offset_eV": "The film's conduction edge less the substrate's.", "work_of_separation_J_per_m2": "The energy to part the interface into two relaxed slabs, with the film still strained.", "shortest_distance_across_A": "The shortest distance between an atom of the substrate and one of the film.", "interface_dipole_eV": "How far joining raises the film's levels against the substrate's, from where a common vacuum level puts them."}, "search": ["the learned potential PET-MAD, with D3's dispersion, relaxed 32 placings of 2 pairs of endings, and has a work of separation of 1.17 J/m² for this one", "InGaN₂ ends, before relaxing and in one cell of its face, in In₂N₂, Ga₂N₂ at 1.7 Å", "K₂MgH₄ ends, before relaxing and in one cell of its face, in KH, MgH₂ at 2.0 Å", "InGaN₂'s indices are on its ordered cell's axes, and its (100) is the (11-20) face of its parent wurtzite"], "other_endings": ["in the same DFT with InGaN₂ ending in Ga₂N₂, In₂N₂ at 1.7 Å, which ranks 0.21 J/m² behind: valence offset −1.90 eV, conduction offset +1.11 eV, dipole −4.44 eV and work of separation 0.96 J/m², with a bare ionisation energy of 6.71 eV for InGaN₂ and H–Ga nearest across (its joined cell's furthest atom, of H, moved 1.22 Å; less sure, for a rearranged joined cell and the start of a reaction or of mixing)"], "bonding": "shortest distance across 2.17 Å (H–In, the film's atom first); contacts within 1.17 times their covalent radii and 0.7 Å of both atoms' shortest: K–N 6.3 per nm² at 2.53 Å", "structure": {"cell_A": [[5.45, 0.0, 0.0], [0.0, 5.848, 0.0], [0.0, 0.0, 56.0]], "symbols": "Ga Ga N N In In N N Ga Ga N N In In N N Ga Ga N N In In N N Ga Ga N N In In N N Ga Ga N N In In N N Ga Ga N N In In N N Ga Ga N N In In N N H K Mg H H K H H K Mg H H K H H K Mg H H K H H K Mg H H K H H K Mg H H K H H K Mg H H K H", "substrate_atoms": 56, "positions_from_the_learned_potential_A": [[2.82, 3.64, 7.68], [0.09, 2.21, 7.69], [4.62, 3.78, 7.36], [1.89, 2.07, 7.36], [5.43, 4.88, 9.0], [2.7, 0.97, 9.0], [2.15, 4.76, 9.1], [4.87, 1.09, 9.1], [2.74, 3.85, 10.77], [0.01, 2.0, 10.78], [4.68, 3.78, 10.72], [1.96, 2.07, 10.72], [0.0, 4.84, 12.41], [2.73, 1.01, 12.41], [2.17, 4.77, 12.41], [4.9, 1.08, 12.41], [2.73, 3.86, 14.08], [0.01, 1.99, 14.08], [4.68, 3.76, 14.08], [1.95, 2.09, 14.08], [0.0, 4.84, 15.75], [2.73, 1.01, 15.75], [2.17, 4.77, 15.75], [4.9, 1.08, 15.75], [2.73, 3.86, 17.42], [0.01, 1.99, 17.42], [4.68, 3.76, 17.42], [1.95, 2.09, 17.42], [0.0, 4.84, 19.09], [2.73, 1.01, 19.09], [2.17, 4.77, 19.09], [4.9, 1.08, 19.09], [2.73, 3.86, 20.76], [0.01, 1.99, 20.76], [4.68, 3.76, 20.76], [1.95, 2.09, 20.76], [0.0, 4.84, 22.43], [2.73, 1.01, 22.43], [2.17, 4.77, 22.43], [4.9, 1.08, 22.43], [2.73, 3.86, 24.1], [0.01, 1.99, 24.1], [4.68, 3.76, 24.1], [1.95, 2.09, 24.1], [5.44, 4.83, 25.79], [2.72, 1.02, 25.79], [2.17, 4.78, 25.74], [4.89, 1.07, 25.74], [2.7, 3.89, 27.43], [5.43, 1.95, 27.43], [4.65, 3.73, 27.47], [1.93, 2.11, 27.47], [0.03, 4.86, 29.08], [2.75, 0.99, 29.08], [2.12, 4.82, 29.0], [4.85, 1.02, 28.99], [5.32, 4.37, 48.64], [5.32, 1.45, 48.6], [5.32, 4.37, 46.66], [3.96, 2.91, 46.65], [1.23, 2.92, 46.65], [5.32, 1.45, 44.74], [5.32, 4.38, 44.67], [5.32, 1.45, 41.97], [5.32, 4.38, 41.92], [5.32, 1.45, 39.97], [1.23, 2.91, 39.97], [3.96, 2.91, 39.97], [5.32, 4.38, 38.02], [5.32, 1.45, 37.97], [5.31, 4.39, 35.25], [5.31, 1.46, 35.25], [5.31, 4.4, 33.31], [3.95, 2.91, 33.3], [1.23, 2.93, 33.3], [5.32, 1.55, 31.44], [5.27, 4.39, 31.19], [2.59, 1.45, 48.64], [2.59, 4.37, 48.6], [2.59, 1.45, 46.66], [1.23, 5.83, 46.65], [3.96, 5.84, 46.65], [2.59, 4.37, 44.74], [2.59, 1.45, 44.67], [2.6, 4.38, 41.97], [2.6, 1.45, 41.92], [2.6, 4.38, 39.97], [3.96, 5.84, 39.97], [1.23, 5.84, 39.97], [2.6, 1.45, 38.02], [2.6, 4.38, 37.97], [2.58, 1.44, 35.25], [2.59, 4.37, 35.26], [2.58, 1.44, 33.31], [1.22, 5.84, 33.28], [3.95, 5.85, 33.27], [2.59, 4.29, 31.44], [2.55, 1.45, 31.18]], "relaxed_positions_A": [[2.82, 3.64, 7.68], [0.09, 2.21, 7.69], [4.62, 3.78, 7.36], [1.89, 2.07, 7.36], [5.43, 4.88, 9.0], [2.7, 0.97, 9.0], [2.15, 4.76, 9.1], [4.87, 1.09, 9.1], [2.74, 3.85, 10.77], [0.01, 2.0, 10.78], [4.68, 3.78, 10.72], [1.96, 2.07, 10.72], [0.0, 4.84, 12.41], [2.73, 1.01, 12.41], [2.17, 4.77, 12.41], [4.9, 1.08, 12.41], [2.73, 3.86, 14.08], [0.01, 1.99, 14.08], [4.68, 3.76, 14.08], [1.95, 2.09, 14.08], [0.0, 4.84, 15.75], [2.73, 1.01, 15.75], [2.17, 4.77, 15.75], [4.9, 1.08, 15.75], [2.73, 3.86, 17.42], [0.01, 1.99, 17.42], [4.68, 3.76, 17.42], [1.95, 2.09, 17.42], [0.0, 4.84, 19.09], [2.73, 1.01, 19.09], [2.17, 4.77, 19.09], [4.9, 1.08, 19.09], [2.73, 3.86, 20.76], [0.01, 1.99, 20.76], [4.68, 3.76, 20.76], [1.95, 2.09, 20.76], [0.0, 4.84, 22.43], [2.73, 1.01, 22.43], [2.17, 4.77, 22.43], [4.9, 1.08, 22.43], [2.73, 3.86, 24.1], [0.01, 1.99, 24.1], [4.68, 3.76, 24.1], [1.95, 2.09, 24.1], [5.44, 4.83, 25.79], [2.72, 1.02, 25.79], [2.16, 4.78, 25.74], [4.89, 1.07, 25.74], [2.71, 3.89, 27.43], [5.43, 1.95, 27.43], [4.65, 3.74, 27.48], [1.93, 2.11, 27.48], [0.04, 4.86, 29.08], [2.76, 0.98, 29.08], [2.14, 4.82, 29.0], [4.86, 1.03, 29.0], [5.31, 4.37, 48.71], [5.31, 1.45, 48.68], [5.31, 4.38, 46.74], [3.95, 2.91, 46.72], [1.23, 2.92, 46.72], [5.31, 1.45, 44.81], [5.31, 4.38, 44.74], [5.31, 1.46, 42.04], [5.31, 4.38, 41.99], [5.31, 1.46, 40.04], [1.23, 2.92, 40.04], [3.95, 2.92, 40.04], [5.31, 4.38, 38.09], [5.31, 1.46, 38.04], [5.31, 4.4, 35.31], [5.31, 1.47, 35.26], [5.31, 4.4, 33.33], [3.96, 2.91, 33.33], [1.23, 2.93, 33.33], [5.33, 1.57, 31.43], [5.28, 4.41, 31.19], [2.58, 1.45, 48.71], [2.59, 4.38, 48.68], [2.59, 1.45, 46.74], [1.22, 5.84, 46.72], [3.95, 5.84, 46.72], [2.59, 4.38, 44.81], [2.59, 1.46, 44.74], [2.59, 4.38, 42.04], [2.59, 1.46, 41.99], [2.59, 4.38, 40.04], [3.95, 5.84, 40.04], [1.23, 5.84, 40.04], [2.59, 1.46, 38.09], [2.59, 4.38, 38.04], [2.59, 1.44, 35.31], [2.59, 4.37, 35.26], [2.59, 1.44, 33.33], [1.23, 5.84, 33.31], [3.95, 5.85, 33.31], [2.6, 4.27, 31.43], [2.55, 1.43, 31.19]], "largest_force_eV_per_A": 0.073}, "run_times": ["structure search with the learned potential PET-MAD and D3 (98 atoms): 223 s on 16 vCPUs (AMD EPYC).", "r²SCAN+rVV10 potentials and edges of a bulk crystal in our DFT code, 2 runs (7 to 8 atoms): 4 to 5 s each on 16 vCPUs (AMD EPYC).", "HSE06 band edges of a bulk crystal in our DFT code, 2 runs (7 to 8 atoms): 7 to 22 s each on 16 vCPUs (AMD EPYC).", "r²SCAN+rVV10 relaxation of a slab in our DFT code, 5 runs (42 to 98 atoms): 40 to 175 s each on 16 vCPUs (AMD EPYC, Intel Xeon).", "r²SCAN+rVV10 single point of a slab in our DFT code, 5 runs (42 to 98 atoms): 11 to 104 s each on 16 vCPUs (AMD EPYC, Intel Xeon)."]}